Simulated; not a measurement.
{"material": "Fm-3m LiH(100) on F-43m CdS(110)", "family": "junctions of semiconductors and insulators", "design": {"substrate": "CdS F-43m", "film": "LiH", "fit": 1}, "method": "One abrupt interface between two stoichiometric slabs in vacuum, at 0 K, with the film strained to the substrate. Indices are on the axes of each space group's standard setting. Each crystal was relaxed beforehand in r²SCAN+rVV10 in VASP. The learned potential PET-MAD ranked its faces and endings, and with D3 chose the arrangement, and but for magnetic metals and some other magnets set the film's thinning and inner displacements and each slab's far face, which DFT holds as they are. r²SCAN+rVV10 in our DFT code (PAW, 480 eV, dipole correction) relaxed up to 6 Å on each side of the interface, and the same atoms of each slab alone, for up to three pairs of endings. The values are those of the pair with the highest work of separation less the cost of its two cuts, which is the potential's less what the bare slabs gain in DFT. Band edges are those of the unstrained bulk crystals in HSE06, plus any spin–orbit shift from r²SCAN in VASP, lined up by the atoms' potentials in each slab's middle, and followed to the interface along any field there.", "check_against_measurements": {"summary": "The valence offsets were compared with published measurements on 103 pairs, whatever face was measured, and the conduction offsets on 40, many of them derived from measured gaps. They were 0.91 and 0.93 eV off (root mean square). Half of the valence offsets were within 0.38 eV, but 19 missed by over 1 eV, and the worst by 3.9 eV. Sorted afterwards, those with a face that is said to be made neutral by a partly filled plane, or with a warning of a field, did no better than predicting no change, and those with a gap of over 6 eV were about 1.2 eV off. The work and the dipole are unchecked. About a fifth of the library was added after this comparison: most of its magnets, ordered alloys and semimetals, every crystal of over 24 atoms, and those with Pr, Nd or a noble gas.", "properties": {"valence offset": {"bar": "missed, with a mean error in a change of 0.92 eV, against a bar of 0.35 and 1.76 for predicting no change", "least_change_taken_as_resolved": "0.95 eV"}, "conduction offset": {"bar": "missed, with a mean error in a change of 0.70 eV, against a bar of 0.35 and 1.42 for predicting no change", "least_change_taken_as_resolved": "0.95 eV"}}}, "known_limit": "Our DFT code often warns that a k-mesh, which is shifted off Γ, lacks the crystal's symmetry. For 107 bulk crystals with that warning, the HSE06 gaps were within 0.1 eV of VASP's. Its effect on the slabs is untested.", "warnings": ["Nothing tests how far the two crystals would react in time, or whether this interface could be grown. Other faces, endings or oxygen contents can give very different values."], "substrate": {"formula": "CdS", "space_group": "F-43m", "lattice_lengths_A": [5.862, 5.862, 5.862], "face": "(110)", "cells_in_the_ending": 1, "outer_planes_before_relaxing": "CdS, CdS at 2.1 Å", "on_the_relaxed_bare_face": "each element's outermost atom lies at a depth of 0.0 Å for S and 0.7 Å for Cd", "hse06_gap_eV": 2.11, "r2scan_rvv10_gap_without_spin_orbit_coupling_eV": 1.5, "spin_orbit_coupling_included": true, "bare_ionisation_energy_eV": 6.69, "bare_electron_affinity_eV": 4.58}, "film": {"formula": "LiH", "space_group": "Fm-3m", "lattice_lengths_A": [3.991, 3.991, 3.991], "face": "(100)", "cells_in_the_ending": 1, "outer_planes_before_relaxing": "LiH, LiH at 2.0 Å", "on_the_relaxed_bare_face": "each element's outermost atom lies at a depth of 0.0 Å for H and 0.1 Å for Li", "note": "The lattice lengths are the unstrained crystal's, and the bare levels the strained film's.", "hse06_gap_eV": 3.96, "r2scan_rvv10_gap_without_spin_orbit_coupling_eV": 3.59, "spin_orbit_coupling_included": false, "bare_ionisation_energy_eV": 5.21, "bare_electron_affinity_eV": 1.25}, "fit": "6 cells of LiH(100) on 2 of CdS(110), with [011] along [001], in 48.6 Å² and 152 atoms; the film is strained by +3.9% and −2.1% in the plane and −0.4% along its normal", "values": {"valence_offset_eV": 0.0, "conduction_offset_eV": 1.86, "work_of_separation_J_per_m2": 0.5, "shortest_distance_across_A": 1.93, "interface_dipole_eV": -1.48, "alignment": "between types I and II, as the two valence edges are nearly level"}, "standard_errors": {}, "definitions": {"valence_offset_eV": "The film's valence edge less the substrate's.", "conduction_offset_eV": "The film's conduction edge less the substrate's.", "work_of_separation_J_per_m2": "The energy to part the interface into two relaxed slabs, with the film still strained.", "shortest_distance_across_A": "The shortest distance between an atom of the substrate and one of the film.", "interface_dipole_eV": "How far joining raises the film's levels against the substrate's, from where a common vacuum level puts them."}, "search": ["the learned potential PET-MAD, with D3's dispersion, relaxed 32 placings, and has a work of separation of 0.60 J/m² for this one", "CdS ends, before relaxing and in one cell of its face, in CdS, CdS at 2.1 Å", "LiH ends, before relaxing and in one cell of its face, in LiH, LiH at 2.0 Å"], "other_endings": [], "bonding": "shortest distance across 1.93 Å (H–Cd, the film's atom first); contacts within 1.17 times their covalent radii and 0.7 Å of both atoms' shortest: H–Cd 4.1 per nm² at 1.93 Å, Li–S 8.2 per nm² at 2.45–2.63 Å", "structure": {"cell_A": [[0.0, 5.862, 0.0], [-8.29, 0.0, 0.0], [0.0, 0.0, 53.76]], "symbols": "Cd S Cd S Cd S Cd S Cd S Cd S Cd S Cd S Cd S Cd S Cd S Cd S Cd S Cd S Cd S Cd S Cd S Cd S Cd S Cd S Cd S Cd S Li H Li H Li H Li H Li H Li H Li H Li H Li H Li H Li H Li H Li H Li H Li H Li H Li H Li H Li H Li H Li H Li H Li H Li H Li H Li H Li H Li H Li H Li H Li H Li H Li H Li H Li H Li H Li H Li H Li H Li H Li H Li H Li H Li H Li H Li H Li H Li H Li H Li H Li H Li H Li H Li H", "substrate_atoms": 44, "positions_from_the_learned_potential_A": [[-4.14, 0.44, 7.98], [-2.06, 1.59, 7.33], [-2.07, 2.96, 9.43], [-4.14, 4.42, 9.6], [-4.14, 0.05, 11.66], [-2.07, 1.51, 11.57], [-2.07, 2.93, 13.67], [-4.15, 4.4, 13.67], [-4.15, 0.0, 15.75], [-2.07, 1.47, 15.75], [-2.07, 2.93, 17.82], [-4.15, 4.4, 17.82], [-4.15, 0.0, 19.89], [-2.07, 1.47, 19.89], [-2.07, 2.93, 21.96], [-4.15, 4.4, 21.96], [-4.1, 0.01, 24.01], [-2.07, 1.52, 24.08], [-2.08, 2.89, 26.22], [-4.13, 4.41, 26.11], [-4.26, 0.06, 28.08], [-2.08, 1.4, 28.26], [-8.28, 0.44, 7.98], [-6.21, 1.59, 7.33], [-6.21, 2.96, 9.43], [-8.28, 4.42, 9.6], [-8.29, 0.05, 11.66], [-6.21, 1.51, 11.57], [-6.22, 2.93, 13.67], [0.0, 4.4, 13.67], [0.0, 0.0, 15.75], [-6.22, 1.47, 15.75], [-6.22, 2.93, 17.82], [0.0, 4.4, 17.82], [0.0, 0.0, 19.89], [-6.22, 1.47, 19.89], [-6.22, 2.93, 21.96], [0.0, 4.4, 21.96], [-0.05, 0.01, 24.01], [-6.22, 1.42, 23.98], [-6.22, 3.0, 25.91], [-0.03, 4.41, 26.1], [-8.2, 0.06, 28.07], [-6.23, 1.67, 28.04], [-6.22, 1.08, 46.36], [-4.84, 2.55, 46.43], [-4.84, 2.54, 44.45], [-6.22, 1.08, 44.45], [-3.46, 4.01, 42.48], [-4.84, 2.54, 42.48], [-4.84, 2.54, 40.49], [-3.46, 1.08, 40.49], [-6.22, 1.08, 38.5], [-4.84, 2.54, 38.5], [-4.84, 2.54, 36.52], [-6.22, 4.01, 36.52], [-6.23, 1.08, 34.56], [-4.85, 2.53, 34.55], [-4.87, 2.56, 32.51], [-6.22, 0.97, 32.47], [-6.23, 1.09, 30.38], [-4.78, 2.51, 30.65], [-3.46, 1.08, 46.36], [-2.08, 2.55, 46.43], [-2.08, 2.54, 44.45], [-3.46, 1.08, 44.45], [-0.7, 4.01, 42.48], [-2.08, 2.54, 42.48], [-2.08, 2.54, 40.49], [-0.7, 1.08, 40.49], [-3.46, 1.08, 38.5], [-2.08, 2.54, 38.5], [-2.08, 2.54, 36.52], [-3.46, 4.01, 36.52], [-3.47, 1.08, 34.55], [-2.08, 2.56, 34.57], [-2.08, 2.55, 32.66], [-3.49, 1.06, 32.6], [-3.3, 1.27, 30.51], [-2.08, 2.67, 30.9], [-0.7, 1.08, 46.36], [-7.6, 2.55, 46.43], [-7.61, 2.54, 44.45], [-0.7, 1.08, 44.45], [-6.22, 4.01, 42.48], [-7.6, 2.54, 42.48], [-7.6, 2.54, 40.49], [-6.22, 1.08, 40.49], [-0.7, 1.08, 38.5], [-7.6, 2.54, 38.5], [-7.6, 2.54, 36.52], [-0.7, 4.01, 36.52], [-0.69, 1.08, 34.55], [-7.59, 2.53, 34.55], [-7.58, 2.56, 32.51], [-0.67, 1.06, 32.6], [-0.86, 1.26, 30.5], [-7.67, 2.5, 30.65], [-6.22, 4.01, 46.36], [-4.84, 5.48, 46.43], [-4.84, 5.48, 44.45], [-6.22, 4.01, 44.45], [-3.46, 1.08, 42.48], [-4.84, 5.47, 42.48], [-4.84, 5.47, 40.49], [-3.46, 4.01, 40.49], [-6.22, 4.01, 38.5], [-4.84, 5.47, 38.5], [-4.84, 5.47, 36.52], [-6.22, 1.08, 36.52], [-6.23, 3.98, 34.54], [-4.85, 5.48, 34.57], [-4.86, 5.45, 32.66], [-6.22, 4.04, 32.63], [-6.22, 3.51, 29.77], [-4.7, 5.28, 29.87], [-3.46, 4.01, 46.36], [-2.08, 5.48, 46.43], [-2.08, 5.48, 44.45], [-3.46, 4.01, 44.45], [-0.7, 1.08, 42.48], [-2.08, 5.47, 42.48], [-2.08, 5.47, 40.49], [-0.7, 4.01, 40.49], [-3.46, 4.01, 38.5], [-2.08, 5.47, 38.5], [-2.08, 5.47, 36.52], [-3.46, 1.08, 36.52], [-3.47, 4.02, 34.56], [-2.08, 5.48, 34.57], [-2.08, 5.51, 32.58], [-3.51, 4.06, 32.62], [-3.41, 3.99, 30.66], [-2.08, 5.44, 30.74], [-0.7, 4.01, 46.36], [-7.6, 5.48, 46.43], [-7.61, 5.48, 44.45], [-0.7, 4.01, 44.45], [-6.22, 1.08, 42.48], [-7.6, 5.47, 42.48], [-7.6, 5.47, 40.49], [-6.22, 4.01, 40.49], [-0.7, 4.01, 38.5], [-7.6, 5.47, 38.5], [-7.6, 5.47, 36.52], [-0.7, 1.08, 36.52], [-0.69, 4.02, 34.56], [-7.59, 5.49, 34.57], [-7.59, 5.45, 32.66], [-0.64, 4.06, 32.62], [-0.75, 3.99, 30.65], [-7.74, 5.28, 29.87]], "relaxed_positions_A": [[-4.14, 0.44, 7.98], [-2.06, 1.59, 7.33], [-2.07, 2.96, 9.43], [-4.14, 4.42, 9.6], [-4.14, 0.05, 11.66], [-2.07, 1.51, 11.57], [-2.07, 2.93, 13.67], [-4.15, 4.4, 13.67], [-4.15, 0.0, 15.75], [-2.07, 1.47, 15.75], [-2.07, 2.93, 17.82], [-4.15, 4.4, 17.82], [-4.15, 0.0, 19.89], [-2.07, 1.47, 19.89], [-2.07, 2.93, 21.96], [-4.15, 4.4, 21.96], [-4.1, 0.01, 24.01], [-2.08, 1.52, 24.06], [-2.08, 2.88, 26.23], [-4.12, 4.4, 26.08], [-4.27, 0.07, 28.05], [-2.08, 1.36, 28.23], [-8.28, 0.44, 7.98], [-6.21, 1.59, 7.33], [-6.21, 2.96, 9.43], [-8.28, 4.42, 9.6], [-8.29, 0.05, 11.66], [-6.21, 1.51, 11.57], [-6.22, 2.93, 13.67], [0.0, 4.4, 13.67], [0.0, 0.0, 15.75], [-6.22, 1.47, 15.75], [-6.22, 2.93, 17.82], [0.0, 4.4, 17.82], [0.0, 0.0, 19.89], [-6.22, 1.47, 19.89], [-6.22, 2.93, 21.96], [0.0, 4.4, 21.96], [-0.05, 0.01, 24.01], [-6.22, 1.4, 23.97], [-6.22, 3.0, 25.89], [-0.03, 4.4, 26.08], [-8.18, 0.07, 28.05], [-6.22, 1.69, 28.02], [-6.23, 1.08, 46.45], [-4.84, 2.55, 46.52], [-4.84, 2.55, 44.54], [-6.22, 1.08, 44.54], [-3.46, 4.01, 42.57], [-4.84, 2.54, 42.57], [-4.84, 2.54, 40.58], [-3.46, 1.08, 40.58], [-6.22, 1.08, 38.59], [-4.84, 2.54, 38.59], [-4.84, 2.54, 36.6], [-6.22, 4.01, 36.6], [-6.22, 1.09, 34.63], [-4.85, 2.53, 34.61], [-4.87, 2.56, 32.54], [-6.23, 0.97, 32.49], [-6.23, 1.11, 30.41], [-4.79, 2.5, 30.66], [-3.46, 1.08, 46.45], [-2.08, 2.55, 46.52], [-2.08, 2.55, 44.54], [-3.46, 1.08, 44.54], [-0.7, 4.01, 42.57], [-2.08, 2.54, 42.57], [-2.08, 2.54, 40.58], [-0.7, 1.08, 40.58], [-3.46, 1.08, 38.59], [-2.08, 2.54, 38.59], [-2.08, 2.54, 36.6], [-3.46, 4.01, 36.6], [-3.47, 1.09, 34.61], [-2.08, 2.56, 34.63], [-2.08, 2.57, 32.68], [-3.49, 1.06, 32.63], [-3.3, 1.25, 30.55], [-2.08, 2.67, 30.9], [-0.7, 1.08, 46.45], [-7.61, 2.55, 46.52], [-7.61, 2.55, 44.54], [-0.7, 1.08, 44.54], [-6.22, 4.01, 42.57], [-7.61, 2.54, 42.57], [-7.61, 2.54, 40.58], [-6.22, 1.08, 40.58], [-0.7, 1.08, 38.59], [-7.61, 2.54, 38.59], [-7.61, 2.54, 36.6], [-0.7, 4.01, 36.6], [-0.69, 1.09, 34.61], [-7.6, 2.53, 34.61], [-7.58, 2.56, 32.54], [-0.67, 1.06, 32.63], [-0.86, 1.25, 30.55], [-7.67, 2.5, 30.66], [-6.23, 4.01, 46.45], [-4.84, 5.48, 46.52], [-4.84, 5.48, 44.54], [-6.22, 4.01, 44.54], [-3.46, 1.08, 42.57], [-4.84, 5.48, 42.57], [-4.84, 5.48, 40.58], [-3.46, 4.01, 40.58], [-6.22, 4.01, 38.59], [-4.84, 5.48, 38.59], [-4.84, 5.48, 36.6], [-6.22, 1.08, 36.6], [-6.22, 3.98, 34.61], [-4.85, 5.48, 34.63], [-4.86, 5.45, 32.72], [-6.23, 4.03, 32.67], [-6.22, 3.52, 29.79], [-4.71, 5.26, 29.81], [-3.46, 4.01, 46.45], [-2.08, 5.48, 46.52], [-2.08, 5.48, 44.54], [-3.46, 4.01, 44.54], [-0.7, 1.08, 42.57], [-2.08, 5.48, 42.57], [-2.08, 5.48, 40.58], [-0.7, 4.01, 40.58], [-3.46, 4.01, 38.59], [-2.08, 5.48, 38.59], [-2.08, 5.48, 36.6], [-3.46, 1.08, 36.6], [-3.46, 4.01, 34.61], [-2.08, 5.48, 34.63], [-2.08, 5.51, 32.61], [-3.51, 4.05, 32.64], [-3.41, 3.98, 30.67], [-2.08, 5.47, 30.75], [-0.7, 4.01, 46.45], [-7.61, 5.48, 46.52], [-7.61, 5.48, 44.54], [-0.7, 4.01, 44.54], [-6.22, 1.08, 42.57], [-7.61, 5.48, 42.57], [-7.61, 5.48, 40.58], [-6.22, 4.01, 40.58], [-0.7, 4.01, 38.59], [-7.61, 5.48, 38.59], [-7.61, 5.48, 36.6], [-0.7, 1.08, 36.6], [-0.7, 4.01, 34.61], [-7.6, 5.48, 34.63], [-7.59, 5.45, 32.72], [-0.65, 4.05, 32.64], [-0.75, 3.98, 30.67], [-7.74, 5.26, 29.81]], "largest_force_eV_per_A": 0.055}, "run_times": ["structure search with the learned potential PET-MAD and D3 (152 atoms): 300 s on 16 vCPUs (AMD EPYC).", "r²SCAN+rVV10 potentials and edges of a bulk crystal in our DFT code, 2 runs (2 atoms): 5 to 13 s each on 16 vCPUs (AMD EPYC, Intel Xeon).", "HSE06 band edges of a bulk crystal in our DFT code, 2 runs (2 atoms): 6 to 7 s each on 16 vCPUs (Intel Xeon).", "r²SCAN+rVV10 relaxation of a slab in our DFT code, 3 runs (44 to 152 atoms): 21 to 704 s each on 16 vCPUs (AMD EPYC, Intel Xeon).", "r²SCAN+rVV10 single point of a slab in our DFT code, 3 runs (44 to 152 atoms): 29 to 253 s each on 16 vCPUs (AMD EPYC, Intel Xeon)."]}